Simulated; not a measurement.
{"material": "Im-3m W(110) on Cmcm Ta₃N₅(110)", "family": "metals on semiconductors and insulators", "design": {"substrate": "Ta3N5", "film": "W", "fit": 1}, "method": "One abrupt interface between two stoichiometric slabs in vacuum, at 0 K, with the film strained to the substrate. Indices are on the axes of each space group's standard setting. Each crystal was relaxed beforehand in r²SCAN+rVV10 in VASP. The learned potential PET-MAD ranked its faces and endings, and with D3 chose the arrangement, and but for magnetic metals and some other magnets set the film's thinning and inner displacements and each slab's far face, which DFT holds as they are. r²SCAN+rVV10 in our DFT code (PAW, 480 eV, dipole correction) relaxed up to 6 Å on each side of the interface, and the same atoms of each slab alone, for up to three pairs of endings. The values are those of the pair with the highest work of separation less the cost of its two cuts, which is the potential's less what the bare slabs gain in DFT. Band edges are those of the unstrained bulk crystals in HSE06, plus any spin–orbit shift from r²SCAN in VASP, lined up by the atoms' potentials in each slab's middle, and followed to the interface along any field there.", "check_against_measurements": {"summary": "The barriers were compared with published measurements on 249 pairs, whatever face was measured and with a pair's two barriers related by its measured gap, and were 0.45 eV off for electrons and 0.53 for holes (root mean square), with the largest misses on wide gaps. Their differences between two substrates under one metal beat predicting none, though for electrons only narrowly without the gaps of over 5 eV, but those between two metals on one substrate didn't: they were 0.44 eV off against 0.38, though 70% of those measured at 0.2 eV or more had the right sign. The works were compared with those of 62 pairs, mostly from liquid drops on ceramics or glass and then raised by 28% (the median by which the solid metals' calculated surface energies exceed their liquids' measured surface tensions), and were 0.76 J/m² too high on average, most of all on nitrides, SiC and diamond, and their differences were worse than predicting none (1.04 against 0.54 J/m²). The dipole is unchecked. Where two metals' barriers were calculated to differ by 0.65 eV or more, the measured difference was typically a third of that, so a ranking of metals is the calculation's, and may not hold in real contacts. The 25 electron barriers that were calculated at 0.6 eV or less, with 1.5 eV or more for holes, were 0.5 eV too low on average. About a fifth of the library was added after this comparison: most of its magnets, ordered alloys and semimetals, every crystal of over 24 atoms, and those with Pr, Nd or a noble gas. Eleven electron barriers with those metals, seven of them Cr's, were then 0.77 eV off, or 0.43 without Cr on BN, which was 2.2 eV too low. Three more were stopped unfinished.", "properties": {"electron barrier": {"bar": "missed, with an error in a change of substrate of 0.63 eV, against a bar of 0.40 and 1.31 for predicting no change", "least_change_taken_as_resolved": "0.65 eV"}, "hole barrier": {"bar": "missed, with an error in a change of substrate of 0.80 eV, against a bar of 0.40 and 1.71 for predicting no change", "least_change_taken_as_resolved": "0.8 eV"}}, "failed": {"a barrier's change between two metals on one substrate": "an error of 0.44 eV, against a bar of 0.40 and 0.38 for predicting no change", "work of separation": "an error in a change of 1.04 J/m², against a bar of 0.45 and 0.54 for predicting no change"}}, "warnings": ["Nothing tests how far the two crystals would react in time, or whether this interface could be grown. Other faces, endings or oxygen contents can give very different values."], "caution": "Some of these results are doubtful; see the notes after them.", "substrate": {"formula": "Ta3N5", "space_group": "Cmcm", "lattice_lengths_A": [3.874, 10.24, 10.272], "face": "(110)", "cells_in_the_ending": 1, "outer_planes_before_relaxing": "N₃, Ta₃ at 0.6 Å, N₂ at 0.9 Å, N₂ at 1.3 Å", "on_the_relaxed_bare_face": "each element's outermost atom lies at a depth of 0.0 Å for N and 0.5 Å for Ta", "hse06_gap_eV": 2.24, "r2scan_rvv10_gap_without_spin_orbit_coupling_eV": 1.58, "spin_orbit_coupling_included": true, "bare_ionisation_energy_eV": 6.24, "bare_electron_affinity_eV": 4.01}, "film": {"formula": "W", "space_group": "Im-3m", "lattice_lengths_A": [3.159, 3.159, 3.159], "face": "(110)", "cells_in_the_ending": 1, "outer_planes_before_relaxing": "W, W at 2.2 Å", "note": "The lattice lengths are the unstrained crystal's, and the bare levels the strained film's.", "bare_work_function_eV": 5.08}, "fit": "8 cells of W(110) on 1 of Ta₃N₅(110), with [1-1-1] along [1-10], in 56.2 Å² and 160 atoms; the film is strained by +4.3% and −4.5% in the plane and +0.5% along its normal", "values": {"electron_barrier_eV": 0.21, "hole_barrier_eV": 2.02, "work_of_separation_J_per_m2": 2.8, "shortest_distance_across_A": 2.08, "interface_dipole_eV": 0.85}, "standard_errors": {"electron_barrier_eV": 0.2, "hole_barrier_eV": 0.2, "interface_dipole_eV": 0.2}, "definitions": {"electron_barrier_eV": "The substrate's conduction edge less the Fermi level.", "hole_barrier_eV": "The Fermi level less the substrate's valence edge.", "work_of_separation_J_per_m2": "The energy to part the interface into two relaxed slabs, with the film still strained.", "shortest_distance_across_A": "The shortest distance between an atom of the substrate and one of the film.", "interface_dipole_eV": "How far joining raises the film's levels against the substrate's, from where a common vacuum level puts them.", "standard_errors": "Rough allowances for tied endings, a field in a slab, charge in r²SCAN's bands or a semimetal's gap on the k-mesh. They aren't statistical, and leave out the method's own error."}, "search": ["the learned potential PET-MAD, with D3's dispersion, relaxed 32 placings, and has a work of separation of 2.92 J/m² for this one", "Ta₃N₅ ends, before relaxing and in one cell of its face, in N₃, Ta₃ at 0.6 Å, N₂ at 0.9 Å, N₂ at 1.3 Å"], "other_endings": [], "bonding": "shortest distance across 2.08 Å (W–N, the film's atom first); contacts within 1.17 times their covalent radii and 0.7 Å of both atoms' shortest: W–N 16.0 per nm² at 2.08–2.55 Å, W–Ta 7.1 per nm² at 2.62–2.89 Å", "structure": {"cell_A": [[5.474, 0.0, 0.0], [0.0, 10.272, 0.0], [0.0, 0.0, 50.4]], "symbols": "N N N Ta Ta Ta N N N N Ta Ta Ta N N N N N N Ta Ta Ta N N N N Ta Ta Ta N N N N N N Ta Ta Ta N N N N Ta Ta Ta N N N N N N Ta Ta Ta N N N N Ta Ta Ta N N N N N N Ta Ta Ta N N N N Ta Ta Ta N N N N N N Ta Ta Ta N N N N Ta Ta Ta N N N N N N Ta Ta Ta N N N N Ta Ta Ta N N N W W W W W W W W W W W W W W W W W W W W W W W W W W W W W W W W W W W W W W W W W W W W W W W W", "substrate_atoms": 112, "positions_from_the_learned_potential_A": [[0.02, 9.51, 6.84], [0.02, 5.9, 6.83], [0.72, 2.57, 7.14], [0.86, 7.7, 7.37], [1.36, 4.5, 7.55], [1.37, 0.64, 7.55], [2.43, 9.01, 7.67], [2.42, 6.4, 7.68], [3.3, 1.21, 8.04], [3.3, 3.93, 8.03], [4.07, 5.76, 8.31], [4.07, 9.65, 8.31], [4.64, 2.57, 8.59], [5.16, 7.7, 8.86], [0.37, 0.75, 9.12], [0.37, 4.38, 9.12], [3.91, 9.51, 10.43], [3.91, 5.9, 10.43], [4.57, 2.57, 10.68], [4.96, 7.7, 10.89], [0.09, 4.53, 11.12], [0.09, 0.61, 11.12], [0.92, 9.05, 11.47], [0.92, 6.36, 11.47], [1.83, 1.22, 11.74], [1.83, 3.91, 11.74], [2.66, 5.75, 12.05], [2.66, 9.66, 12.05], [3.27, 2.57, 12.28], [3.65, 7.7, 12.42], [4.33, 0.76, 12.68], [4.33, 4.38, 12.68], [2.53, 9.52, 14.07], [2.53, 5.89, 14.07], [3.21, 2.57, 14.33], [3.6, 7.7, 14.47], [4.2, 4.52, 14.7], [4.2, 0.62, 14.7], [5.03, 9.05, 15.02], [5.03, 6.36, 15.02], [0.46, 1.22, 15.36], [0.46, 3.91, 15.36], [1.29, 5.75, 15.67], [1.29, 9.66, 15.67], [1.89, 2.57, 15.9], [2.28, 7.7, 16.05], [2.96, 0.76, 16.31], [2.96, 4.38, 16.31], [1.16, 9.52, 17.69], [1.16, 5.89, 17.69], [1.84, 2.57, 17.95], [2.23, 7.7, 18.1], [2.83, 4.52, 18.33], [2.83, 0.62, 18.33], [3.66, 9.05, 18.64], [3.66, 6.36, 18.64], [4.56, 1.22, 18.98], [4.56, 3.91, 18.98], [5.39, 5.75, 19.3], [5.39, 9.66, 19.3], [0.52, 2.57, 19.53], [0.91, 7.7, 19.67], [1.59, 0.76, 19.93], [1.59, 4.38, 19.93], [5.26, 9.52, 21.32], [5.26, 5.89, 21.32], [0.47, 2.57, 21.58], [0.86, 7.7, 21.72], [1.46, 4.52, 21.95], [1.46, 0.62, 21.95], [2.29, 9.05, 22.26], [2.29, 6.36, 22.26], [3.19, 1.22, 22.61], [3.19, 3.91, 22.61], [4.02, 5.75, 22.92], [4.02, 9.66, 22.92], [4.63, 2.57, 23.15], [5.01, 7.7, 23.29], [0.22, 0.76, 23.55], [0.22, 4.38, 23.55], [3.89, 9.52, 24.94], [3.89, 5.89, 24.94], [4.58, 2.57, 25.2], [4.96, 7.7, 25.34], [0.09, 4.52, 25.57], [0.09, 0.62, 25.57], [0.93, 9.04, 25.9], [0.9, 6.36, 25.94], [1.84, 1.2, 26.21], [1.8, 3.9, 26.2], [2.66, 5.74, 26.53], [2.67, 9.65, 26.51], [3.26, 2.56, 26.7], [3.63, 7.69, 26.94], [4.38, 0.8, 27.23], [4.27, 4.38, 27.12], [2.57, 9.57, 28.58], [2.59, 5.81, 28.59], [3.19, 2.56, 28.77], [3.52, 7.7, 28.99], [3.99, 4.38, 29.12], [4.15, 0.56, 29.23], [5.05, 9.03, 29.29], [4.61, 6.35, 30.31], [0.14, 1.13, 30.63], [0.44, 4.0, 29.23], [1.01, 5.8, 30.11], [1.31, 9.56, 30.14], [1.55, 2.66, 30.11], [1.93, 7.62, 30.3], [2.78, 0.87, 30.8], [2.87, 4.0, 30.97], [1.67, 1.01, 43.57], [2.7, 10.0, 41.4], [1.67, 1.01, 39.17], [2.7, 9.99, 36.94], [1.66, 1.02, 34.73], [2.69, 10.03, 32.57], [2.36, 3.57, 43.57], [3.38, 2.29, 41.4], [2.36, 3.58, 39.17], [3.38, 2.3, 36.93], [2.37, 3.56, 34.7], [3.25, 2.29, 32.41], [3.04, 6.14, 43.57], [4.07, 4.86, 41.4], [3.04, 6.15, 39.17], [4.07, 4.87, 36.91], [3.06, 6.14, 34.61], [4.14, 4.9, 32.34], [3.73, 8.71, 43.57], [4.75, 7.43, 41.4], [3.72, 8.71, 39.17], [4.75, 7.42, 36.91], [3.74, 8.67, 34.69], [4.8, 7.41, 32.38], [4.41, 1.01, 43.57], [5.44, 10.0, 41.4], [4.41, 1.01, 39.17], [5.43, 10.0, 36.94], [4.39, 1.0, 34.74], [5.37, 10.04, 32.55], [5.1, 3.57, 43.57], [0.65, 2.29, 41.4], [5.09, 3.58, 39.17], [0.64, 2.3, 36.94], [5.06, 3.62, 34.68], [0.48, 2.26, 32.6], [0.31, 6.14, 43.57], [1.33, 4.86, 41.4], [0.3, 6.15, 39.17], [1.33, 4.87, 36.92], [0.33, 6.17, 34.65], [1.4, 4.75, 32.46], [0.99, 8.71, 43.57], [2.02, 7.43, 41.4], [0.99, 8.71, 39.17], [2.02, 7.42, 36.92], [0.99, 8.71, 34.69], [2.02, 7.5, 32.35]], "relaxed_positions_A": [[0.02, 9.51, 6.84], [0.02, 5.9, 6.83], [0.72, 2.57, 7.14], [0.86, 7.7, 7.37], [1.36, 4.5, 7.55], [1.37, 0.64, 7.55], [2.43, 9.01, 7.67], [2.42, 6.4, 7.68], [3.3, 1.21, 8.04], [3.3, 3.93, 8.03], [4.07, 5.76, 8.31], [4.07, 9.65, 8.31], [4.64, 2.57, 8.59], [5.16, 7.7, 8.86], [0.37, 0.75, 9.12], [0.37, 4.38, 9.12], [3.91, 9.51, 10.43], [3.91, 5.9, 10.43], [4.57, 2.57, 10.68], [4.96, 7.7, 10.89], [0.09, 4.53, 11.12], [0.09, 0.61, 11.12], [0.92, 9.05, 11.47], [0.92, 6.36, 11.47], [1.83, 1.22, 11.74], [1.83, 3.91, 11.74], [2.66, 5.75, 12.05], [2.66, 9.66, 12.05], [3.27, 2.57, 12.28], [3.65, 7.7, 12.42], [4.33, 0.76, 12.68], [4.33, 4.38, 12.68], [2.53, 9.52, 14.07], [2.53, 5.89, 14.07], [3.21, 2.57, 14.33], [3.6, 7.7, 14.47], [4.2, 4.52, 14.7], [4.2, 0.62, 14.7], [5.03, 9.05, 15.02], [5.03, 6.36, 15.02], [0.46, 1.22, 15.36], [0.46, 3.91, 15.36], [1.29, 5.75, 15.67], [1.29, 9.66, 15.67], [1.89, 2.57, 15.9], [2.28, 7.7, 16.05], [2.96, 0.76, 16.31], [2.96, 4.38, 16.31], [1.16, 9.52, 17.69], [1.16, 5.89, 17.69], [1.84, 2.57, 17.95], [2.23, 7.7, 18.1], [2.83, 4.52, 18.33], [2.83, 0.62, 18.33], [3.66, 9.05, 18.64], [3.66, 6.36, 18.64], [4.56, 1.22, 18.98], [4.56, 3.91, 18.98], [5.39, 5.75, 19.3], [5.39, 9.66, 19.3], [0.52, 2.57, 19.53], [0.91, 7.7, 19.67], [1.59, 0.76, 19.93], [1.59, 4.38, 19.93], [5.26, 9.52, 21.32], [5.26, 5.89, 21.32], [0.47, 2.57, 21.58], [0.86, 7.7, 21.72], [1.46, 4.52, 21.95], [1.46, 0.62, 21.95], [2.29, 9.05, 22.26], [2.29, 6.36, 22.26], [3.19, 1.22, 22.61], [3.19, 3.91, 22.61], [4.02, 5.75, 22.92], [4.02, 9.66, 22.92], [4.63, 2.57, 23.15], [5.01, 7.7, 23.29], [0.22, 0.76, 23.55], [0.22, 4.38, 23.55], [3.89, 9.52, 24.94], [3.89, 5.89, 24.94], [4.58, 2.57, 25.2], [4.96, 7.7, 25.34], [0.09, 4.52, 25.57], [0.09, 0.62, 25.57], [0.93, 9.04, 25.89], [0.9, 6.36, 25.93], [1.83, 1.21, 26.21], [1.81, 3.9, 26.19], [2.65, 5.74, 26.54], [2.66, 9.65, 26.54], [3.25, 2.56, 26.72], [3.62, 7.69, 26.93], [4.37, 0.78, 27.21], [4.28, 4.38, 27.13], [2.54, 9.58, 28.58], [2.58, 5.8, 28.57], [3.18, 2.58, 28.78], [3.54, 7.7, 28.99], [4.03, 4.41, 29.13], [4.15, 0.57, 29.25], [5.02, 9.03, 29.39], [4.69, 6.35, 30.13], [0.16, 1.16, 30.56], [0.46, 3.98, 29.27], [1.07, 5.79, 30.12], [1.32, 9.55, 30.19], [1.6, 2.66, 30.14], [2.01, 7.62, 30.31], [2.83, 0.83, 30.81], [2.94, 4.04, 31.0], [1.69, 1.01, 43.64], [2.71, 10.0, 41.47], [1.68, 1.01, 39.24], [2.71, 9.98, 37.0], [1.67, 1.02, 34.79], [2.66, 10.05, 32.62], [2.37, 3.57, 43.64], [3.4, 2.29, 41.47], [2.37, 3.58, 39.24], [3.39, 2.3, 37.0], [2.38, 3.57, 34.75], [3.29, 2.3, 32.46], [3.06, 6.14, 43.64], [4.08, 4.86, 41.47], [3.05, 6.14, 39.24], [4.08, 4.87, 36.97], [3.06, 6.14, 34.7], [4.16, 4.88, 32.46], [3.74, 8.71, 43.64], [4.76, 7.43, 41.47], [3.74, 8.71, 39.24], [4.76, 7.42, 36.98], [3.74, 8.69, 34.75], [4.82, 7.41, 32.45], [4.42, 1.01, 43.64], [5.45, 10.0, 41.47], [4.42, 1.01, 39.24], [5.44, 9.99, 37.0], [4.39, 0.99, 34.79], [5.37, 10.04, 32.58], [5.11, 3.57, 43.64], [0.66, 2.29, 41.47], [5.1, 3.58, 39.24], [0.65, 2.3, 37.0], [5.08, 3.6, 34.72], [0.55, 2.24, 32.64], [0.32, 6.14, 43.64], [1.34, 4.86, 41.47], [0.31, 6.14, 39.24], [1.34, 4.86, 36.98], [0.33, 6.17, 34.7], [1.42, 4.77, 32.51], [1.0, 8.71, 43.64], [2.03, 7.43, 41.47], [1.0, 8.71, 39.24], [2.02, 7.43, 36.99], [1.0, 8.7, 34.75], [2.05, 7.5, 32.4]], "largest_force_eV_per_A": 0.054}, "notes_on_the_results": {"known_limit": "Against measurements of liquid metals on crystals with a gap, this method's works of separation did worse than predicting no change. They are those of ideal, clean faces, and can be many times the measured ones, above all on diamond, SiC and nitrides. Our DFT code often warns that a k-mesh, which is shifted off Γ, lacks the crystal's symmetry. For 107 bulk crystals with that warning, the HSE06 gaps were within 0.1 eV of VASP's. Its effect on the slabs is untested. ", "warnings": ["The Fermi level has reached r²SCAN's own conduction band, whose carriers hold it back, so the barriers are less sure. The edges are read just behind the relaxed atoms."]}, "run_times": ["structure search with the learned potential PET-MAD and D3 (160 atoms): 271 s on 16 vCPUs (AMD EPYC).", "r²SCAN+rVV10 potentials and edges of a bulk crystal in our DFT code (16 atoms): 6 s on 16 vCPUs (AMD EPYC).", "HSE06 band edges of a bulk crystal in our DFT code (16 atoms): 13 s on 16 vCPUs (AMD EPYC).", "r²SCAN+rVV10 relaxation of a slab in our DFT code, 3 runs (48 to 160 atoms): 42 to 1,111 s each on 16 vCPUs (AMD EPYC, Intel Xeon).", "r²SCAN+rVV10 single point of a slab in our DFT code (160 atoms): 326 s on 60 vCPUs (Intel Xeon).", "r²SCAN+rVV10 single point of a slab in our DFT code, 2 runs (48 to 112 atoms): 55 to 123 s each on 16 vCPUs (AMD EPYC)."]}